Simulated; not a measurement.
{"formula": "RbRhF6", "space_group": "R-3", "property": "altermagnetism and spin splitting", "method": {"name": "r²SCAN", "program": "our DFT code", "known_error": "Its classing of a given order agreed with a second analysis for all 137 antiferromagnets in our tests, so it is as sure as the calculated order and structure."}, "notes": ["These values belong to the calculated collinear order, which may well not be the real one, and another order would have others.", "The remaining notes are on the crystal's structure and ground state.", "r²SCAN can choose the wrong magnetic order, or give one to a crystal that really has none."], "caution": "The crystal's structure or ground state is in some doubt; see the notes after the results.", "structure": {"cell": {"a": 7.571, "c": 7.517}, "sites": [["Rb", "3a", 0, 0, 0], ["Rh", "3b", 0, 0, 0.5], ["F", "18f", 0.0567, 0.223, 0.6446]], "relaxed_in": "r²SCAN", "starting_structure": "a guess, made by putting other elements into another crystal's structure, and relaxing or resizing it with learned potentials"}, "values": {"is_altermagnet": false, "largest_spin_moment_within_a_sphere_μB": 1.01}, "ground_state": {"method": "r²SCAN", "program": "our DFT code", "energy_above_hull_meV_per_atom": 0, "magnetic_order": "antiferromagnetic"}, "repeats": [{"of": "an analysis of altermagnetism", "report": ["VASP calculated it again in r²SCAN, from its magnetic order and with no atom moved. The largest moment in an atom's sphere is 1.01 μB, where it was 1.01.", "Spin symmetry: it isn't an altermagnet, since a translation takes one spin's atoms to the other's, which makes the two spins' bands the same at every k-point. None of the orders that the ground state searched is one.", "VASP made no search of its own for magnetic orders."], "run_times": {"this_calculation": ["VASP, r²SCAN single point (16 atoms, 24 k-points, spin-polarised, light settings): 5.4 min on 4 vCPUs (Intel Xeon).", "VASP, r²SCAN single point (16 atoms, 80 k-points, spin-polarised): 7.3 min on 16 vCPUs (AMD EPYC).", "Together these used 2.3 vCPU-hours."]}}], "notes_on_the_results": {"notes": ["In the calculated order, spins are opposed in 2/3 of the Rh–Rh pairs at 5.04 Å and in 2/3 at 6.65 Å. The real crystal's pattern can be another.", "It isn't an altermagnet, since a translation takes one spin's atoms to the other's, which makes the two spins' bands the same at every k-point. None of the orders that were searched is one.", "The remaining notes are on the crystal's structure and ground state.", "In its magnetic order, a distortion strains the crystal by up to 1.1% and shifts atoms by up to 0.03 Å, which is averaged out in the structure that is given.", "Without a U, the gap in r²SCAN of a compound with moments on an open d shell can be several times too narrow.", "The ground state leaves out spin–orbit coupling, which is strong on Rh, and can change or remove the moments, and with them the order and any gap."]}}